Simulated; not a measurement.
{"material": "C2/m As₂Te₃(001) on R-3m RbSmO₂(0001)", "family": "junctions of semiconductors and insulators", "design": {"substrate": "RbSmO2", "film": "As2Te3", "fit": 1}, "method": "One abrupt interface between two stoichiometric slabs in vacuum, at 0 K, with the film strained to the substrate. Indices are on the axes of each space group's standard setting. Each crystal was relaxed beforehand in r²SCAN+rVV10 in VASP. The learned potential PET-MAD ranked its faces and endings, and with D3 chose the arrangement, and but for magnetic metals and some other magnets set the film's thinning and inner displacements and each slab's far face, which DFT holds as they are. r²SCAN+rVV10 in our DFT code (PAW, 480 eV, dipole correction) relaxed up to 6 Å on each side of the interface, and the same atoms of each slab alone, for up to three pairs of endings. The values are those of the pair with the highest work of separation less the cost of its two cuts, which is the potential's less what the bare slabs gain in DFT. Band edges are those of the unstrained bulk crystals in HSE06, plus any spin–orbit shift from r²SCAN in VASP, lined up by the atoms' potentials in each slab's middle, and followed to the interface along any field there.", "check_against_measurements": {"summary": "The valence offsets were compared with published measurements on 103 pairs, whatever face was measured, and the conduction offsets on 40, many of them derived from measured gaps. They were 0.91 and 0.93 eV off (root mean square). Half of the valence offsets were within 0.38 eV, but 19 missed by over 1 eV, and the worst by 3.9 eV. Sorted afterwards, those with a face that is said to be made neutral by a partly filled plane, or with a warning of a field, did no better than predicting no change, and those with a gap of over 6 eV were about 1.2 eV off. The work and the dipole are unchecked. About a fifth of the library was added after this comparison: most of its magnets, ordered alloys and semimetals, every crystal of over 24 atoms, and those with Pr, Nd or a noble gas.", "properties": {"valence offset": {"bar": "missed, with a mean error in a change of 0.92 eV, against a bar of 0.35 and 1.76 for predicting no change", "least_change_taken_as_resolved": "0.95 eV"}, "conduction offset": {"bar": "missed, with a mean error in a change of 0.70 eV, against a bar of 0.35 and 1.42 for predicting no change", "least_change_taken_as_resolved": "0.95 eV"}}}, "known_limit": "Where our DFT code holds a lanthanide's 4f shell in the core, it uses pslibrary's PAW files with an added f projector. That projector was set by agreement with VASP, so a repeat in VASP isn't wholly independent. Our DFT code often warns that a k-mesh, which is shifted off Γ, lacks the crystal's symmetry. For 107 bulk crystals with that warning, the HSE06 gaps were within 0.1 eV of VASP's. Its effect on the slabs is untested.", "warnings": ["Spin–orbit coupling may close or invert As₂Te₃'s gap, which these edges don't allow for, so they may be out by a few tenths of an eV.", "The 4f electrons of Sm are held in the core, as for a trivalent atom, by pslibrary's PAW files with an added f projector that was set by agreement with VASP.", "Nothing tests how far the two crystals would react in time, or whether this interface could be grown. Other faces, endings or oxygen contents can give very different values."], "caution": "Some of these results are doubtful; see the notes after them.", "substrate": {"formula": "RbSmO2", "space_group": "R-3m", "lattice_lengths_A": [3.572, 3.572, 19.51], "face": "(0001)", "cells_in_the_ending": 2, "outer_planes_before_relaxing": "Rb, O₂ at 2.1 Å", "on_the_relaxed_bare_face": "each element's outermost atom lies at a depth of 0.0 Å for Rb, 1.7 Å for O and 2.9 Å for Sm", "hse06_gap_eV": 4.88, "r2scan_rvv10_gap_without_spin_orbit_coupling_eV": 3.89, "spin_orbit_coupling_included": true, "bare_ionisation_energy_eV": 2.38, "bare_electron_affinity_eV": -2.5}, "film": {"formula": "As2Te3", "space_group": "C2/m", "lattice_lengths_A": [14.653, 4.022, 10.022], "face": "(001)", "cells_in_the_ending": 1, "outer_planes_before_relaxing": "As, Te at 1.0 Å, Te at 1.5 Å, As at 3.0 Å", "on_the_relaxed_bare_face": "each element's outermost atom lies at a depth of 0.0 Å for As and 0.8 Å for Te", "note": "The lattice lengths are the unstrained crystal's, and the bare levels the strained film's.", "hse06_gap_eV": 0.67, "r2scan_rvv10_gap_without_spin_orbit_coupling_eV": 0.57, "spin_orbit_coupling_included": true, "bare_ionisation_energy_eV": 4.93, "bare_electron_affinity_eV": 4.27}, "fit": "3 cells of As₂Te₃(001) on 8 of RbSmO₂(0001), with [130] along [1-540], in 88.4 Å² and 186 atoms; the film is strained by +2.6% and −2.5% in the plane and −0.6% along its normal", "values": {"valence_offset_eV": 0.29, "conduction_offset_eV": -3.93, "work_of_separation_J_per_m2": 0.32, "shortest_distance_across_A": 3.44, "interface_dipole_eV": 2.84, "alignment": "straddling (type I), with the lower conduction edge in As₂Te₃ and the higher valence edge in As₂Te₃"}, "standard_errors": {}, "definitions": {"valence_offset_eV": "The film's valence edge less the substrate's.", "conduction_offset_eV": "The film's conduction edge less the substrate's.", "work_of_separation_J_per_m2": "The energy to part the interface into two relaxed slabs, with the film still strained.", "shortest_distance_across_A": "The shortest distance between an atom of the substrate and one of the film.", "interface_dipole_eV": "How far joining raises the film's levels against the substrate's, from where a common vacuum level puts them."}, "search": ["the learned potential PET-MAD, with D3's dispersion, relaxed 32 placings, and has a work of separation of 0.51 J/m² for this one", "RbSmO₂(0001) is made neutral by a partly filled outer plane, and ends, before relaxing and in 2 cells of its face, in Rb, O₂ at 2.1 Å", "As₂Te₃ ends, before relaxing and in one cell of its face, in As, Te at 1.0 Å, Te at 1.5 Å, As at 3.0 Å", "the potential has no spin, and was given Y in place of Sm"], "other_endings": [], "bonding": "shortest distance across 3.44 Å (As–Rb, the film's atom first); contacts within 1.17 times their covalent radii and 0.7 Å of both atoms' shortest: As–Rb 4.5 per nm² at 3.44–3.58 Å, Te–Rb 3.4 per nm² at 3.74–4.18 Å", "structure": {"cell_A": [[-8.93, 3.093, 0.0], [-1.786, -9.28, 0.0], [0.0, 0.0, 64.0]], "symbols": "Rb O O Sm Sm O O Rb Rb O O Sm Sm O O Rb Rb O O Sm Sm O O Rb Rb O O Sm Sm O O Rb Rb O O Sm Sm O O Rb Rb O O Sm Sm O O Rb Rb O O Sm Sm O O Rb Rb O O Sm Sm O O Rb Rb O O Sm Sm O O Rb Rb O O Sm Sm O O Rb Rb O O Sm Sm O O Rb Rb O O Sm Sm O O Rb As Te Te As Te Te As Te Te As As Te Te As Te Te As Te Te As As Te Te As Te Te As Te Te As As Te Te As Te Te As Te Te As As Te Te As Te Te As Te Te As As Te Te As Te Te As Te Te As As Te Te As Te Te As Te Te As As Te Te As Te Te As Te Te As As Te Te As Te Te As Te Te As", "substrate_atoms": 96, "positions_from_the_learned_potential_A": [[-7.27, -6.27, 7.18], [-7.1, 2.09, 9.12], [-5.43, -7.26, 8.99], [-5.35, -5.15, 10.07], [-5.38, 1.02, 10.2], [-7.12, -6.17, 11.29], [-3.61, -6.21, 11.24], [-5.36, -7.22, 13.33], [-7.14, 2.06, 13.33], [-5.36, 1.03, 15.4], [-5.36, -5.16, 15.4], [-3.57, -6.19, 16.58], [-7.14, -6.19, 16.58], [-5.36, -7.22, 17.76], [-7.14, 2.06, 17.76], [-5.36, -5.16, 19.83], [-5.36, 1.03, 19.83], [-7.17, -6.2, 21.79], [-7.12, 0.01, 21.85], [-7.17, 2.05, 23.05], [-5.36, -7.2, 22.93], [-5.42, -5.2, 24.02], [-5.3, 1.07, 24.08], [-7.13, -6.22, 26.03], [-3.7, -0.08, 7.18], [-5.32, -1.01, 9.12], [-1.86, -1.07, 8.99], [-3.56, -8.24, 10.07], [-3.59, -2.07, 10.2], [-3.55, 0.01, 11.29], [-0.04, -0.02, 11.24], [-1.79, -1.03, 13.33], [-5.36, -1.03, 13.33], [-3.57, -2.06, 15.4], [-3.57, -8.25, 15.4], [-1.79, -9.28, 16.58], [-3.57, 0.0, 16.58], [-1.79, -1.03, 17.76], [-5.36, -1.03, 17.76], [-3.57, -8.25, 19.83], [-3.57, -2.06, 19.83], [-3.6, -0.02, 21.79], [-5.34, -3.07, 21.87], [-5.38, -1.04, 23.09], [-1.79, -1.03, 22.92], [-3.6, -8.26, 23.95], [-3.5, -2.02, 24.1], [-3.31, 0.18, 25.97], [-9.06, -3.17, 7.18], [-1.74, -7.19, 9.12], [-7.22, -4.17, 8.99], [-7.13, -2.06, 10.07], [-8.95, -5.17, 10.2], [-8.91, -3.08, 11.29], [-5.4, -3.12, 11.24], [-7.14, -4.12, 13.33], [-1.79, -7.22, 13.33], [-8.93, -5.16, 15.4], [-7.14, -2.06, 15.4], [-5.36, -3.09, 16.58], [-8.93, -3.09, 16.58], [-7.14, -4.12, 17.76], [-1.79, -7.22, 17.76], [-7.14, -2.06, 19.83], [-8.93, -5.16, 19.83], [-8.95, -3.1, 21.78], [-10.69, -6.17, 21.81], [-1.82, -7.23, 23.01], [-7.14, -4.12, 22.97], [-7.22, -2.09, 24.01], [-8.9, -5.14, 24.08], [-9.07, -3.14, 25.97], [-1.92, -3.17, 7.18], [-3.53, -4.1, 9.12], [-9.01, -1.07, 8.99], [-8.92, 1.04, 10.07], [-1.81, -5.17, 10.2], [-1.76, -3.08, 11.29], [-7.19, -0.02, 11.24], [-8.93, -1.03, 13.33], [-3.57, -4.12, 13.33], [-1.79, -5.16, 15.4], [-8.93, 1.03, 15.4], [-7.14, 0.0, 16.58], [-1.79, -3.09, 16.58], [-8.93, -1.03, 17.76], [-3.57, -4.12, 17.76], [-8.93, 1.03, 19.83], [-1.79, -5.16, 19.83], [-1.81, -3.1, 21.79], [-3.56, -6.16, 21.83], [-3.6, -4.13, 23.08], [-8.92, -1.03, 22.94], [-8.98, 1.02, 23.98], [-1.74, -5.12, 24.07], [-1.55, -2.99, 26.03], [-8.7, 2.93, 56.82], [-2.11, -4.37, 56.04], [-9.2, -4.45, 55.37], [-4.27, -4.77, 54.08], [-3.01, -6.93, 52.97], [-2.96, -2.9, 52.32], [-1.7, -5.08, 51.23], [-9.32, -4.3, 49.76], [-3.92, -5.37, 49.32], [-2.72, -7.48, 48.3], [-2.83, -3.1, 47.03], [-1.62, -5.21, 46.03], [-8.72, -5.25, 45.57], [-3.85, -5.51, 44.11], [-2.6, -7.67, 43.0], [-2.55, -3.59, 42.42], [-1.31, -5.76, 41.29], [-8.93, -4.98, 39.83], [-3.53, -6.05, 39.39], [-2.33, -8.16, 38.37], [-2.44, -3.78, 37.1], [-1.23, -5.89, 36.1], [-4.76, -3.87, 35.64], [-3.45, -6.2, 34.18], [-2.18, -8.36, 33.04], [-2.1, -4.36, 32.39], [-9.82, -3.42, 31.3], [-8.44, -5.82, 29.83], [-3.04, -6.91, 29.26], [-1.84, -9.06, 28.45], [-3.35, -2.23, 56.82], [-5.68, -6.43, 56.04], [-2.06, -0.33, 55.37], [-7.84, -6.83, 54.08], [-4.8, 0.29, 52.97], [-6.53, -4.97, 52.32], [-5.28, -7.14, 51.23], [-2.18, -0.18, 49.76], [-5.71, 1.85, 49.32], [-4.51, -0.26, 48.3], [-6.4, -5.16, 47.03], [-5.19, -7.27, 46.03], [-1.58, -1.12, 45.57], [-5.63, 1.7, 44.11], [-4.38, -0.45, 43.0], [-6.12, -5.65, 42.42], [-4.88, -7.82, 41.29], [-1.78, -0.86, 39.83], [-5.31, 1.17, 39.39], [-4.11, -0.94, 38.37], [-6.01, -5.84, 37.1], [-4.8, -7.95, 36.1], [-8.33, -5.93, 35.64], [-5.24, 1.02, 34.18], [-3.93, -1.14, 33.06], [-5.7, -6.42, 32.4], [-2.66, 0.72, 31.33], [-1.24, -1.68, 29.94], [-4.84, 0.29, 29.41], [-3.63, -1.91, 28.73], [-6.92, -4.29, 56.82], [-7.46, 0.78, 56.04], [-5.63, -2.39, 55.37], [-0.7, -2.71, 54.08], [-8.37, -1.77, 52.97], [-8.32, 2.25, 52.32], [-7.06, 0.08, 51.23], [-5.75, -2.24, 49.76], [-9.28, -0.21, 49.32], [-8.08, -2.32, 48.3], [-8.19, 2.06, 47.03], [-6.98, -0.05, 46.03], [-5.15, -3.18, 45.57], [-9.2, -0.36, 44.11], [-7.95, -2.52, 43.0], [-7.91, 1.56, 42.42], [-6.67, -0.6, 41.29], [-5.36, -2.92, 39.83], [-8.89, -0.9, 39.39], [-7.68, -3.01, 38.37], [-7.8, 1.37, 37.1], [-6.58, -0.73, 36.1], [-1.19, -1.81, 35.64], [-8.81, -1.04, 34.18], [-7.57, -3.24, 33.06], [-7.48, 0.81, 32.44], [-6.24, -1.35, 31.43], [-4.81, -3.8, 30.18], [-8.33, -1.72, 29.39], [-7.01, -3.84, 28.67]], "relaxed_positions_A": [[-7.27, -6.27, 7.18], [-7.1, 2.09, 9.12], [-5.43, -7.26, 8.99], [-5.35, -5.15, 10.07], [-5.38, 1.02, 10.2], [-7.12, -6.17, 11.29], [-3.61, -6.21, 11.24], [-5.36, -7.22, 13.33], [-7.14, 2.06, 13.33], [-5.36, 1.03, 15.4], [-5.36, -5.16, 15.4], [-3.57, -6.19, 16.58], [-7.14, -6.19, 16.58], [-5.36, -7.22, 17.76], [-7.14, 2.06, 17.76], [-5.36, -5.16, 19.83], [-5.36, 1.03, 19.83], [-7.18, -6.21, 21.83], [-7.1, 0.01, 21.91], [-7.16, 2.04, 23.15], [-5.36, -7.21, 22.97], [-5.43, -5.21, 24.14], [-5.27, 1.07, 24.24], [-7.07, -6.2, 26.13], [-3.7, -0.08, 7.18], [-5.32, -1.01, 9.12], [-1.86, -1.07, 8.99], [-3.56, -8.24, 10.07], [-3.59, -2.07, 10.2], [-3.55, 0.01, 11.29], [-0.04, -0.02, 11.24], [-1.79, -1.03, 13.33], [-5.36, -1.03, 13.33], [-3.57, -2.06, 15.4], [-3.57, -8.25, 15.4], [-1.79, -9.28, 16.58], [-3.57, 0.0, 16.58], [-1.79, -1.03, 17.76], [-5.36, -1.03, 17.76], [-3.57, -8.25, 19.83], [-3.57, -2.06, 19.83], [-3.62, -0.03, 21.84], [-5.32, -3.07, 21.93], [-5.37, -1.05, 23.19], [-1.78, -1.04, 22.97], [-3.61, -8.28, 24.08], [-3.47, -2.02, 24.26], [-3.32, 0.16, 26.06], [-9.06, -3.17, 7.18], [-1.74, -7.19, 9.12], [-7.22, -4.17, 8.99], [-7.13, -2.06, 10.07], [-8.95, -5.17, 10.2], [-8.91, -3.08, 11.29], [-5.4, -3.12, 11.24], [-7.14, -4.12, 13.33], [-1.79, -7.22, 13.33], [-8.93, -5.16, 15.4], [-7.14, -2.06, 15.4], [-5.36, -3.09, 16.58], [-8.93, -3.09, 16.58], [-7.14, -4.12, 17.76], [-1.79, -7.22, 17.76], [-7.14, -2.06, 19.83], [-8.93, -5.16, 19.83], [-8.95, -3.12, 21.83], [-10.67, -6.18, 21.88], [-1.8, -7.23, 23.11], [-7.14, -4.13, 23.01], [-7.23, -2.11, 24.14], [-8.87, -5.13, 24.23], [-9.0, -3.12, 26.07], [-1.92, -3.17, 7.18], [-3.53, -4.1, 9.12], [-9.01, -1.07, 8.99], [-8.92, 1.04, 10.07], [-1.81, -5.17, 10.2], [-1.76, -3.08, 11.29], [-7.19, -0.02, 11.24], [-8.93, -1.03, 13.33], [-3.57, -4.12, 13.33], [-1.79, -5.16, 15.4], [-8.93, 1.03, 15.4], [-7.14, 0.0, 16.58], [-1.79, -3.09, 16.58], [-8.93, -1.03, 17.76], [-3.57, -4.12, 17.76], [-8.93, 1.03, 19.83], [-1.79, -5.16, 19.83], [-1.83, -3.12, 21.84], [-3.54, -6.16, 21.89], [-3.59, -4.14, 23.18], [-8.92, -1.04, 22.98], [-8.99, 1.0, 24.11], [-1.72, -5.12, 24.23], [-1.56, -3.03, 26.13], [-8.69, 2.92, 56.86], [-2.09, -4.39, 56.09], [-9.19, -4.47, 55.42], [-4.25, -4.78, 54.12], [-3.0, -6.94, 53.01], [-2.94, -2.92, 52.37], [-1.69, -5.09, 51.27], [-9.31, -4.32, 49.81], [-3.91, -5.38, 49.37], [-2.71, -7.49, 48.35], [-2.82, -3.11, 47.08], [-1.61, -5.22, 46.08], [-8.71, -5.26, 45.62], [-3.83, -5.53, 44.16], [-2.58, -7.69, 43.04], [-2.53, -3.61, 42.47], [-1.29, -5.77, 41.34], [-8.91, -5.0, 39.88], [-3.51, -6.07, 39.44], [-2.31, -8.18, 38.42], [-2.42, -3.8, 37.15], [-1.21, -5.9, 36.15], [-4.74, -3.88, 35.68], [-3.44, -6.21, 34.23], [-2.18, -8.36, 33.09], [-2.11, -4.34, 32.5], [-9.83, -3.39, 31.38], [-8.45, -5.76, 30.05], [-3.04, -6.88, 29.34], [-1.8, -9.04, 28.58], [-3.33, -2.24, 56.86], [-5.66, -6.45, 56.09], [-2.04, -0.34, 55.42], [-7.83, -6.85, 54.12], [-4.78, 0.28, 53.01], [-6.52, -4.98, 52.37], [-5.26, -7.15, 51.27], [-2.16, -0.19, 49.81], [-5.69, 1.84, 49.37], [-4.49, -0.28, 48.35], [-6.39, -5.17, 47.08], [-5.18, -7.28, 46.08], [-1.56, -1.14, 45.62], [-5.62, 1.69, 44.16], [-4.37, -0.47, 43.04], [-6.1, -5.67, 42.47], [-4.87, -7.84, 41.34], [-1.77, -0.87, 39.88], [-5.3, 1.15, 39.44], [-4.1, -0.96, 38.42], [-5.99, -5.86, 37.15], [-4.78, -7.97, 36.15], [-8.31, -5.95, 35.68], [-5.22, 1.01, 34.23], [-3.93, -1.14, 33.12], [-5.7, -6.41, 32.5], [-2.67, 0.74, 31.38], [-1.29, -1.63, 30.08], [-4.86, 0.32, 29.47], [-3.65, -1.89, 28.8], [-6.9, -4.3, 56.86], [-7.45, 0.77, 56.09], [-5.61, -2.4, 55.42], [-0.68, -2.72, 54.12], [-8.36, -1.78, 53.01], [-8.3, 2.24, 52.37], [-7.05, 0.07, 51.27], [-5.74, -2.25, 49.81], [-9.26, -0.23, 49.37], [-8.06, -2.34, 48.35], [-8.17, 2.04, 47.08], [-6.96, -0.06, 46.08], [-5.14, -3.2, 45.62], [-9.19, -0.37, 44.16], [-7.94, -2.53, 43.04], [-7.89, 1.55, 42.47], [-6.65, -0.62, 41.34], [-5.34, -2.94, 39.88], [-8.87, -0.91, 39.44], [-7.67, -3.02, 38.42], [-7.78, 1.36, 37.15], [-6.57, -0.75, 36.15], [-1.17, -1.82, 35.68], [-8.79, -1.06, 34.23], [-7.56, -3.23, 33.12], [-7.48, 0.82, 32.53], [-6.24, -1.34, 31.49], [-4.85, -3.73, 30.32], [-8.35, -1.7, 29.47], [-7.04, -3.84, 28.79]], "largest_force_eV_per_A": 0.033}, "notes_on_the_results": {"warnings": ["Alone, the slab of RbSmO₂ has states deep in its gap, as a face that isn't fully reconstructed does. Its bare levels, the dipole and the work may therefore be far from a real surface's, and so may the line-up where the crystals hardly bond.", "The joined cell has next to no gap in r²SCAN, so the offsets depend on how the states there are filled."]}, "run_times": ["structure search with the learned potential PET-MAD and D3 (186 atoms): 356 s on 16 vCPUs (AMD EPYC).", "r²SCAN+rVV10 potentials and edges of a bulk crystal in our DFT code, 2 runs (4 to 10 atoms): 6 s each on 16 vCPUs (AMD EPYC, Intel Xeon).", "HSE06 band edges of a bulk crystal in our DFT code (4 atoms): 40 s on 16 vCPUs (AMD EPYC).", "HSE06 band edges of a bulk crystal in our DFT code (10 atoms): 19 s on 16 vCPUs (AMD EPYC).", "r²SCAN+rVV10 relaxation of a slab in our DFT code, 3 runs (90 to 186 atoms): 135 to 1,766 s each on 16 vCPUs (AMD EPYC).", "r²SCAN+rVV10 single point of a slab in our DFT code, 3 runs (90 to 186 atoms): 33 to 751 s each on 16 vCPUs (AMD EPYC)."]}